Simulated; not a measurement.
{"material": "Pnnm In₄Te₃(100) on R-3m RbYS₂(10-14)", "family": "junctions of semiconductors and insulators", "design": {"substrate": "RbYS2", "film": "In4Te3", "fit": 1}, "method": "One abrupt interface between two stoichiometric slabs in vacuum, at 0 K, with the film strained to the substrate. Indices are on the axes of each space group's standard setting. Each crystal was relaxed beforehand in r²SCAN+rVV10 in VASP. The learned potential PET-MAD ranked its faces and endings, and with D3 chose the arrangement, and but for magnetic metals and some other magnets set the film's thinning and inner displacements and each slab's far face, which DFT holds as they are. r²SCAN+rVV10 in our DFT code (PAW, 480 eV, dipole correction) relaxed up to 6 Å on each side of the interface, and the same atoms of each slab alone, for up to three pairs of endings. The values are those of the pair with the highest work of separation less the cost of its two cuts, which is the potential's less what the bare slabs gain in DFT. Band edges are those of the unstrained bulk crystals in HSE06, plus any spin–orbit shift from r²SCAN in VASP, lined up by the atoms' potentials in each slab's middle, and followed to the interface along any field there.", "check_against_measurements": {"summary": "The valence offsets were compared with published measurements on 103 pairs, whatever face was measured, and the conduction offsets on 40, many of them derived from measured gaps. They were 0.91 and 0.93 eV off (root mean square). Half of the valence offsets were within 0.38 eV, but 19 missed by over 1 eV, and the worst by 3.9 eV. Sorted afterwards, those with a face that is said to be made neutral by a partly filled plane, or with a warning of a field, did no better than predicting no change, and those with a gap of over 6 eV were about 1.2 eV off. The work and the dipole are unchecked. About a fifth of the library was added after this comparison: most of its magnets, ordered alloys and semimetals, every crystal of over 24 atoms, and those with Pr, Nd or a noble gas.", "properties": {"valence offset": {"bar": "missed, with a mean error in a change of 0.92 eV, against a bar of 0.35 and 1.76 for predicting no change", "least_change_taken_as_resolved": "0.95 eV"}, "conduction offset": {"bar": "missed, with a mean error in a change of 0.70 eV, against a bar of 0.35 and 1.42 for predicting no change", "least_change_taken_as_resolved": "0.95 eV"}}}, "known_limit": "Our DFT code often warns that a k-mesh, which is shifted off Γ, lacks the crystal's symmetry. For 107 bulk crystals with that warning, the HSE06 gaps were within 0.1 eV of VASP's. Its effect on the slabs is untested.", "warnings": ["Only those faces of In₄Te₃ that have small cells were tried, so it may have one of lower energy.", "Nothing tests how far the two crystals would react in time, or whether this interface could be grown. Other faces, endings or oxygen contents can give very different values."], "substrate": {"formula": "RbYS2", "space_group": "R-3m", "lattice_lengths_A": [4.047, 4.047, 22.85], "face": "(10-14)", "cells_in_the_ending": 1, "outer_planes_before_relaxing": "RbYS, S at 0.4 Å, RbYS at 3.1 Å", "on_the_relaxed_bare_face": "each element's outermost atom lies at a depth of 0.0 Å for Rb, 0.1 Å for S and 0.5 Å for Y", "hse06_gap_eV": 3.22, "r2scan_rvv10_gap_without_spin_orbit_coupling_eV": 2.65, "spin_orbit_coupling_included": true, "bare_ionisation_energy_eV": 5.15, "bare_electron_affinity_eV": 1.93}, "film": {"formula": "In4Te3", "space_group": "Pnnm", "lattice_lengths_A": [12.834, 15.778, 4.45], "face": "(100)", "cells_in_the_ending": 1, "outer_planes_before_relaxing": "In, In at 1.0 Å, In₂Te₃ at 1.5 Å", "on_the_relaxed_bare_face": "each element's outermost atom lies at a depth of 0.0 Å for In and 0.3 Å for Te", "note": "The lattice lengths are the unstrained crystal's, and the bare levels the strained film's.", "hse06_gap_eV": 0.47, "r2scan_rvv10_gap_without_spin_orbit_coupling_eV": 0.36, "spin_orbit_coupling_included": true, "bare_ionisation_energy_eV": 4.29, "bare_electron_affinity_eV": 3.83}, "fit": "2 cells of In₄Te₃(100) on 4 of RbYS₂(10-14), with [001] along [20-2-1], in 144.7 Å² and 224 atoms; the film is strained by +2.6% and +0.4% in the plane and −0.7% along its normal", "values": {"valence_offset_eV": 2.22, "conduction_offset_eV": -0.53, "work_of_separation_J_per_m2": 0.55, "shortest_distance_across_A": 2.59, "interface_dipole_eV": 1.36, "alignment": "straddling (type I), with the lower conduction edge in In₄Te₃ and the higher valence edge in In₄Te₃"}, "standard_errors": {"work_of_separation_J_per_m2": 0.01, "valence_offset_eV": 0.17, "conduction_offset_eV": 0.17, "interface_dipole_eV": 0.29}, "definitions": {"valence_offset_eV": "The film's valence edge less the substrate's.", "conduction_offset_eV": "The film's conduction edge less the substrate's.", "work_of_separation_J_per_m2": "The energy to part the interface into two relaxed slabs, with the film still strained.", "shortest_distance_across_A": "The shortest distance between an atom of the substrate and one of the film.", "interface_dipole_eV": "How far joining raises the film's levels against the substrate's, from where a common vacuum level puts them.", "standard_errors": "Rough allowances for tied endings, a field in a slab, charge in r²SCAN's bands or a semimetal's gap on the k-mesh. They aren't statistical, and leave out the method's own error."}, "search": ["the learned potential PET-MAD, with D3's dispersion, relaxed 32 placings of 2 pairs of endings, and has a work of separation of 0.55 J/m² for this one", "RbYS₂ ends, before relaxing and in one cell of its face, in RbYS, S at 0.4 Å, RbYS at 3.1 Å", "In₄Te₃ ends, before relaxing and in one cell of its face, in In, In at 1.0 Å, In₂Te₃ at 1.5 Å"], "other_endings": ["in the same DFT with In₄Te₃ ending in In₂Te₃, In at 0.7 Å, In at 1.7 Å, In at 2.3 Å, which ranks 0.01 J/m² behind: valence offset +1.87 eV, conduction offset −0.88 eV, dipole +1.95 eV and work of separation 0.53 J/m², with a bare ionisation energy of 5.23 eV for In₄Te₃ and In–S nearest across (its joined cell's furthest atom, of In, moved 0.77 Å)", "another pair of endings ties with the first, in this ranking or in the potential's alone, so its values could have come first"], "bonding": "shortest distance across 2.59 Å (In–S, the film's atom first); contacts within 1.17 times their covalent radii and 0.7 Å of both atoms' shortest: In–S 2.1 per nm² at 2.59–2.81 Å, Te–Y 2.1 per nm² at 3.34–3.76 Å, Te–Rb 2.1 per nm² at 3.49–3.56 Å, In–Rb 2.1 per nm² at 3.92–4.13 Å", "structure": {"cell_A": [[0.0, 8.936, 0.0], [-16.19, 0.0, 0.0], [0.0, 0.0, 57.6]], "symbols": "S Rb Y S S Rb Y S S Rb Y S S Rb Y S S Rb Y S S Rb Y S S Rb Y S S Rb Y S S Rb Y S S Rb Y S S Rb Y S S Rb Y S S Rb Y S S Rb Y S S Rb Y S S Rb Y S S Rb Y S S Rb Y S S Rb Y S S Rb Y S S Rb Y S S Rb Y S S Rb Y S S Rb Y S S Rb Y S S Rb Y S S Rb Y S S Rb Y S In In Te Te In Te In In Te In Te Te In In In In Te Te In Te In In Te In Te Te In In In In Te Te In Te In In Te In Te Te In In In In Te Te In Te In In Te In Te Te In In In In Te Te In Te In In Te In Te Te In In In In Te Te In Te In In Te In Te Te In In In In Te Te In Te In In Te In Te Te In In In In Te Te In Te In In Te In Te Te In In", "substrate_atoms": 112, "positions_from_the_learned_potential_A": [[-10.12, 0.53, 6.72], [-8.09, 6.79, 6.68], [-8.1, 2.26, 7.16], [-10.12, 4.17, 7.15], [-8.09, 2.36, 9.8], [-10.12, 8.66, 9.9], [-10.12, 4.26, 9.91], [-8.1, 6.1, 10.12], [-10.12, 4.2, 12.69], [-8.1, 1.6, 12.91], [-8.1, 6.07, 12.91], [-10.12, 7.94, 13.14], [-8.1, 6.04, 15.68], [-10.12, 3.44, 15.9], [-10.12, 7.9, 15.9], [-8.1, 0.84, 16.12], [-10.12, 7.87, 18.66], [-8.1, 5.27, 18.89], [-8.1, 0.8, 18.89], [-10.12, 2.67, 19.11], [-8.08, 0.76, 21.67], [-10.08, 7.14, 21.84], [-10.08, 2.6, 21.86], [-8.11, 4.51, 22.1], [-10.15, 2.65, 24.6], [-12.05, 0.06, 24.98], [-12.07, 4.51, 24.6], [-10.14, 6.35, 25.0], [-6.07, 0.53, 6.72], [-4.04, 6.79, 6.68], [-4.05, 2.26, 7.16], [-6.07, 4.17, 7.15], [-4.05, 2.36, 9.8], [-6.07, 8.66, 9.9], [-6.07, 4.26, 9.91], [-4.05, 6.1, 10.12], [-6.07, 4.2, 12.69], [-4.05, 1.6, 12.91], [-4.05, 6.07, 12.91], [-6.07, 7.94, 13.14], [-4.05, 6.04, 15.68], [-6.07, 3.44, 15.9], [-6.07, 7.9, 15.9], [-4.05, 0.84, 16.12], [-6.07, 7.87, 18.66], [-4.05, 5.27, 18.89], [-4.05, 0.8, 18.89], [-6.07, 2.67, 19.11], [-4.04, 0.77, 21.67], [-6.06, 7.11, 21.9], [-6.06, 2.64, 21.88], [-4.04, 4.51, 22.08], [-6.07, 2.65, 24.63], [-7.99, 0.08, 25.05], [-8.07, 4.48, 24.83], [-6.1, 6.29, 25.08], [-2.02, 0.53, 6.72], [-16.18, 6.79, 6.68], [-0.0, 2.26, 7.16], [-2.02, 4.17, 7.15], [-16.19, 2.36, 9.8], [-2.02, 8.66, 9.9], [-2.02, 4.26, 9.91], [-0.0, 6.1, 10.12], [-2.02, 4.2, 12.69], [-0.0, 1.6, 12.91], [-0.0, 6.07, 12.91], [-2.02, 7.94, 13.14], [-0.0, 6.04, 15.68], [-2.02, 3.44, 15.9], [-2.02, 7.9, 15.9], [-0.0, 0.84, 16.12], [-2.02, 7.87, 18.66], [-0.0, 5.27, 18.89], [-0.0, 0.8, 18.89], [-2.02, 2.67, 19.11], [-16.19, 0.76, 21.68], [-2.03, 7.11, 21.86], [-2.05, 2.63, 21.88], [-16.15, 4.49, 22.1], [-2.02, 2.66, 24.62], [-4.08, 0.05, 24.94], [-4.07, 4.53, 24.85], [-2.01, 6.31, 25.0], [-14.16, 0.53, 6.72], [-12.14, 6.79, 6.68], [-12.14, 2.26, 7.16], [-14.16, 4.17, 7.15], [-12.14, 2.36, 9.8], [-14.16, 8.66, 9.9], [-14.17, 4.26, 9.91], [-12.14, 6.1, 10.12], [-14.17, 4.2, 12.69], [-12.14, 1.6, 12.91], [-12.14, 6.07, 12.91], [-14.17, 7.94, 13.14], [-12.14, 6.04, 15.68], [-14.17, 3.44, 15.9], [-14.17, 7.9, 15.9], [-12.14, 0.84, 16.12], [-14.17, 7.87, 18.66], [-12.14, 5.27, 18.89], [-12.14, 0.8, 18.89], [-14.17, 2.67, 19.11], [-12.14, 0.76, 21.68], [-14.18, 7.13, 21.83], [-14.18, 2.57, 21.84], [-12.16, 4.49, 22.0], [-14.14, 2.63, 24.75], [-0.11, 0.06, 25.02], [-0.07, 4.52, 24.76], [-14.14, 6.34, 24.97], [-7.61, 2.1, 50.92], [-3.04, 2.1, 50.72], [-5.9, 8.79, 50.31], [-0.81, 8.79, 50.29], [-10.32, 2.09, 50.14], [-12.0, 8.8, 50.39], [-14.79, 2.1, 50.38], [-7.06, 8.79, 47.63], [-3.58, 2.09, 47.54], [-1.76, 8.79, 47.57], [-8.98, 2.09, 47.55], [-14.19, 2.09, 47.36], [-11.87, 8.79, 47.04], [-15.64, 8.79, 46.0], [-5.42, 8.82, 45.34], [-9.41, 8.73, 44.35], [-6.88, 2.12, 43.94], [-12.13, 2.09, 43.89], [-3.07, 8.76, 43.82], [-1.27, 2.08, 43.78], [-14.02, 8.78, 43.7], [-5.92, 2.08, 41.27], [-9.37, 8.77, 41.19], [-11.17, 2.05, 41.16], [-4.03, 8.8, 41.07], [-14.97, 8.82, 41.03], [-1.32, 2.02, 40.62], [-13.51, 2.13, 39.63], [-7.55, 2.1, 38.97], [-3.57, 2.18, 37.96], [-6.09, 8.81, 37.57], [-0.84, 8.82, 37.52], [-9.89, 2.15, 37.44], [-11.69, 8.84, 37.42], [-15.14, 2.14, 37.32], [-7.04, 8.84, 34.9], [-3.6, 2.14, 34.81], [-1.8, 8.86, 34.78], [-8.93, 2.12, 34.7], [-14.18, 2.1, 34.66], [-11.66, 8.9, 34.26], [-15.64, 8.79, 33.25], [-5.42, 8.82, 32.59], [-9.34, 8.72, 31.63], [-6.86, 2.12, 31.27], [-12.01, 2.17, 31.01], [-3.06, 8.8, 31.13], [-1.29, 2.13, 31.12], [-13.84, 8.8, 31.05], [-6.27, 2.08, 28.29], [-9.25, 8.83, 28.34], [-10.88, 2.22, 28.33], [-4.05, 8.8, 28.4], [-14.93, 8.89, 28.3], [-1.76, 2.05, 28.06], [-13.54, 2.33, 27.38], [-7.61, 6.56, 50.92], [-3.04, 6.57, 50.72], [-5.9, 4.33, 50.31], [-0.81, 4.33, 50.29], [-10.32, 6.56, 50.14], [-12.0, 4.33, 50.39], [-14.79, 6.56, 50.38], [-7.06, 4.32, 47.63], [-3.58, 6.56, 47.54], [-1.76, 4.32, 47.57], [-8.98, 6.56, 47.55], [-14.19, 6.56, 47.36], [-11.87, 4.33, 47.04], [-15.64, 4.32, 46.0], [-5.42, 4.35, 45.34], [-9.41, 4.26, 44.35], [-6.88, 6.58, 43.94], [-12.13, 6.56, 43.89], [-3.07, 4.3, 43.82], [-1.27, 6.54, 43.78], [-14.02, 4.31, 43.7], [-5.92, 6.54, 41.27], [-9.37, 4.3, 41.19], [-11.17, 6.52, 41.16], [-4.03, 4.33, 41.07], [-14.97, 4.35, 41.03], [-1.32, 6.49, 40.62], [-13.51, 6.6, 39.63], [-7.55, 6.57, 38.97], [-3.57, 6.65, 37.96], [-6.09, 4.34, 37.57], [-0.84, 4.35, 37.52], [-9.89, 6.62, 37.44], [-11.69, 4.37, 37.42], [-15.14, 6.61, 37.32], [-7.04, 4.37, 34.9], [-3.6, 6.61, 34.81], [-1.8, 4.39, 34.78], [-8.93, 6.58, 34.7], [-14.18, 6.57, 34.66], [-11.66, 4.43, 34.26], [-15.64, 4.32, 33.25], [-5.42, 4.35, 32.59], [-9.27, 4.43, 31.59], [-6.85, 6.6, 31.29], [-12.01, 6.57, 30.88], [-3.08, 4.39, 31.04], [-1.24, 6.59, 31.18], [-13.89, 4.42, 31.05], [-6.26, 6.57, 28.22], [-8.93, 4.32, 28.15], [-10.7, 6.49, 27.65], [-3.98, 4.34, 28.16], [-15.27, 4.39, 28.32], [-1.79, 6.65, 27.97], [-13.52, 6.51, 27.5]], "relaxed_positions_A": [[-10.12, 0.53, 6.72], [-8.09, 6.79, 6.68], [-8.1, 2.26, 7.16], [-10.12, 4.17, 7.15], [-8.09, 2.36, 9.8], [-10.12, 8.66, 9.9], [-10.12, 4.26, 9.91], [-8.1, 6.1, 10.12], [-10.12, 4.2, 12.69], [-8.1, 1.6, 12.91], [-8.1, 6.07, 12.91], [-10.12, 7.94, 13.14], [-8.1, 6.04, 15.68], [-10.12, 3.44, 15.9], [-10.12, 7.9, 15.9], [-8.1, 0.84, 16.12], [-10.12, 7.87, 18.66], [-8.1, 5.27, 18.89], [-8.1, 0.8, 18.89], [-10.12, 2.67, 19.11], [-8.09, 0.76, 21.66], [-10.09, 7.13, 21.86], [-10.08, 2.6, 21.87], [-8.11, 4.5, 22.08], [-10.14, 2.65, 24.6], [-12.03, 0.07, 25.04], [-12.06, 4.52, 24.64], [-10.14, 6.35, 25.01], [-6.07, 0.53, 6.72], [-4.04, 6.79, 6.68], [-4.05, 2.26, 7.16], [-6.07, 4.17, 7.15], [-4.05, 2.36, 9.8], [-6.07, 8.66, 9.9], [-6.07, 4.26, 9.91], [-4.05, 6.1, 10.12], [-6.07, 4.2, 12.69], [-4.05, 1.6, 12.91], [-4.05, 6.07, 12.91], [-6.07, 7.94, 13.14], [-4.05, 6.04, 15.68], [-6.07, 3.44, 15.9], [-6.07, 7.9, 15.9], [-4.05, 0.84, 16.12], [-6.07, 7.87, 18.66], [-4.05, 5.27, 18.89], [-4.05, 0.8, 18.89], [-6.07, 2.67, 19.11], [-4.04, 0.77, 21.66], [-6.07, 7.12, 21.89], [-6.06, 2.64, 21.88], [-4.04, 4.5, 22.05], [-6.07, 2.66, 24.61], [-7.99, 0.09, 25.09], [-8.07, 4.5, 24.81], [-6.09, 6.3, 25.0], [-2.02, 0.53, 6.72], [-16.18, 6.79, 6.68], [-0.0, 2.26, 7.16], [-2.02, 4.17, 7.15], [-16.19, 2.36, 9.8], [-2.02, 8.66, 9.9], [-2.02, 4.26, 9.91], [-0.0, 6.1, 10.12], [-2.02, 4.2, 12.69], [0.0, 1.6, 12.91], [0.0, 6.07, 12.91], [-2.02, 7.94, 13.14], [0.0, 6.04, 15.68], [-2.02, 3.44, 15.9], [-2.02, 7.9, 15.9], [0.0, 0.84, 16.12], [-2.02, 7.87, 18.66], [0.0, 5.27, 18.89], [0.0, 0.8, 18.89], [-2.02, 2.67, 19.11], [-16.18, 0.76, 21.67], [-2.04, 7.11, 21.85], [-2.05, 2.63, 21.88], [-16.15, 4.48, 22.1], [-2.03, 2.66, 24.6], [-4.08, 0.06, 24.98], [-4.08, 4.54, 24.81], [-2.03, 6.32, 24.94], [-14.16, 0.53, 6.72], [-12.14, 6.79, 6.68], [-12.14, 2.26, 7.16], [-14.16, 4.17, 7.15], [-12.14, 2.36, 9.8], [-14.16, 8.66, 9.9], [-14.17, 4.26, 9.91], [-12.14, 6.1, 10.12], [-14.17, 4.2, 12.69], [-12.14, 1.6, 12.91], [-12.14, 6.07, 12.91], [-14.17, 7.94, 13.14], [-12.14, 6.04, 15.68], [-14.17, 3.44, 15.9], [-14.17, 7.9, 15.9], [-12.14, 0.84, 16.12], [-14.17, 7.87, 18.66], [-12.14, 5.27, 18.89], [-12.14, 0.8, 18.89], [-14.17, 2.67, 19.11], [-12.15, 0.76, 21.67], [-14.18, 7.14, 21.85], [-14.17, 2.58, 21.84], [-12.16, 4.49, 22.03], [-14.15, 2.64, 24.76], [-0.11, 0.06, 25.06], [-0.09, 4.53, 24.76], [-14.16, 6.34, 24.96], [-7.61, 2.1, 50.95], [-3.04, 2.11, 50.75], [-5.9, 8.8, 50.34], [-0.81, 8.8, 50.32], [-10.33, 2.1, 50.18], [-12.0, 8.8, 50.43], [-14.79, 2.1, 50.41], [-7.06, 8.8, 47.66], [-3.58, 2.1, 47.57], [-1.76, 8.8, 47.61], [-8.98, 2.09, 47.59], [-14.2, 2.1, 47.4], [-11.87, 8.8, 47.08], [-15.65, 8.8, 46.04], [-5.42, 8.83, 45.37], [-9.41, 8.73, 44.38], [-6.88, 2.12, 43.98], [-12.13, 2.1, 43.93], [-3.07, 8.77, 43.85], [-1.27, 2.08, 43.82], [-14.02, 8.79, 43.73], [-5.92, 2.08, 41.31], [-9.37, 8.78, 41.22], [-11.17, 2.06, 41.2], [-4.03, 8.8, 41.11], [-14.97, 8.83, 41.07], [-1.33, 2.03, 40.66], [-13.52, 2.14, 39.67], [-7.55, 2.11, 39.0], [-3.57, 2.19, 38.0], [-6.09, 8.81, 37.6], [-0.84, 8.83, 37.56], [-9.89, 2.16, 37.48], [-11.7, 8.85, 37.45], [-15.14, 2.15, 37.36], [-7.04, 8.85, 34.94], [-3.6, 2.15, 34.84], [-1.8, 8.87, 34.82], [-8.94, 2.12, 34.74], [-14.19, 2.11, 34.69], [-11.66, 8.9, 34.3], [-15.65, 8.8, 33.29], [-5.42, 8.83, 32.63], [-9.23, 8.75, 31.63], [-6.84, 2.12, 31.23], [-12.02, 2.18, 31.07], [-3.05, 8.8, 31.17], [-1.3, 2.14, 31.1], [-13.82, 8.79, 31.09], [-6.26, 2.08, 28.25], [-9.37, 8.83, 28.31], [-10.93, 2.24, 28.38], [-4.08, 8.78, 28.47], [-14.88, 8.89, 28.32], [-1.78, 2.02, 28.02], [-13.57, 2.37, 27.38], [-7.61, 6.57, 50.95], [-3.04, 6.57, 50.75], [-5.9, 4.33, 50.34], [-0.81, 4.33, 50.32], [-10.33, 6.57, 50.18], [-12.0, 4.34, 50.43], [-14.79, 6.57, 50.41], [-7.06, 4.33, 47.66], [-3.58, 6.57, 47.57], [-1.76, 4.33, 47.61], [-8.98, 6.56, 47.59], [-14.2, 6.56, 47.4], [-11.87, 4.33, 47.08], [-15.65, 4.33, 46.04], [-5.42, 4.36, 45.37], [-9.41, 4.27, 44.38], [-6.88, 6.59, 43.98], [-12.13, 6.57, 43.93], [-3.07, 4.3, 43.85], [-1.27, 6.55, 43.82], [-14.02, 4.32, 43.73], [-5.92, 6.55, 41.31], [-9.37, 4.31, 41.22], [-11.17, 6.53, 41.2], [-4.03, 4.34, 41.11], [-14.97, 4.36, 41.07], [-1.33, 6.5, 40.66], [-13.52, 6.61, 39.67], [-7.55, 6.57, 39.0], [-3.57, 6.66, 38.0], [-6.09, 4.34, 37.6], [-0.84, 4.36, 37.56], [-9.89, 6.63, 37.48], [-11.7, 4.38, 37.45], [-15.14, 6.61, 37.36], [-7.04, 4.38, 34.94], [-3.6, 6.62, 34.84], [-1.8, 4.4, 34.82], [-8.94, 6.59, 34.74], [-14.19, 6.57, 34.69], [-11.66, 4.44, 34.3], [-15.65, 4.33, 33.29], [-5.42, 4.36, 32.63], [-9.16, 4.42, 31.61], [-6.82, 6.6, 31.25], [-12.01, 6.55, 30.92], [-3.1, 4.39, 31.03], [-1.24, 6.58, 31.21], [-13.89, 4.42, 31.09], [-6.32, 6.57, 28.18], [-8.98, 4.3, 28.16], [-10.77, 6.45, 27.75], [-3.97, 4.36, 28.15], [-15.29, 4.4, 28.38], [-1.76, 6.68, 27.96], [-13.57, 6.48, 27.48]], "largest_force_eV_per_A": 0.04}, "run_times": ["structure search with the learned potential PET-MAD and D3 (224 atoms): 435 s on 16 vCPUs (AMD EPYC).", "r²SCAN+rVV10 potentials and edges of a bulk crystal in our DFT code, 2 runs (4 to 28 atoms): 6 to 22 s each on 16 vCPUs (Intel Xeon).", "HSE06 band edges of a bulk crystal in our DFT code (4 atoms): 7 s on 16 vCPUs (AMD EPYC).", "HSE06 band edges of a bulk crystal in our DFT code (28 atoms): 15 s on 60 vCPUs (AMD EPYC).", "r²SCAN+rVV10 relaxation of a slab in our DFT code, 5 runs (112 to 224 atoms): 84 to 1,000 s each on 16 vCPUs (AMD EPYC, Intel Xeon).", "r²SCAN+rVV10 single point of a slab in our DFT code, 2 runs (224 atoms): 506 to 615 s each on 60 vCPUs (AMD EPYC, Intel Xeon).", "r²SCAN+rVV10 single point of a slab in our DFT code, 3 runs (112 atoms): 127 to 314 s each on 16 vCPUs (Intel Xeon)."]}